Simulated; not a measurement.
{"subject": "Diffusion of C along the Σ13 (31-40)[0001] symmetric tilt boundary of Ru (hcp)", "series": ["Solutes and the host's own atoms diffusing along the Σ13 (31-40)[0001] symmetric tilt boundary of Ru (hcp), in which the moving element changes", "Diffusion of C along grain boundaries of Ru (hcp), in which the boundary changes", "Diffusion of C along the Σ13 (31-40)[0001] symmetric tilt boundary of metals, in which the host changes"], "method": "Plane-wave PAW r²SCAN, at a cutoff of 450 eV, with no spin–orbit coupling, zero-point energy, tunnelling or entropy. The periodic cell has 144 sites and one defect, 8.5 Å from its images. Its size is fixed, as are the atoms at its second boundary, 12.0 Å away. The perfect crystal's cell has 96 sites, and meshes that are about as dense. A learned potential proposed the defect's forms and the hops between them, some of several atoms at once, within about 4.5 Å of the boundary. An optimiser of ours then relaxed on r²SCAN's forces the forms that might be lowest, and the forms and saddles of the lowest routes, aiming at 0.03 eV/Å, on 5 k-points and with a Gaussian smearing of 0.25 eV. Those runs had no spin. Hops in which atoms pass from site to site in a ring round the cell were left out. Each relaxed hop was traced from end to end, in steps that move no atom by more than about 1 Å, so a short one may have no points but its ends and its top. No frequencies were calculated. Each energy is a single point on 30 k-points, with a search for lower electronic states, extrapolated from a smearing of 0.15 eV. There the program solves a few k-points and interpolates to the rest, and the search's trials take a coarser mesh. The other methods are such single points on r²SCAN's deciding structures, on 30 k-points, scaled to their own volume of Ru: PBEsol (390 eV, lengths × 0.9954) and RPBE (390 eV, lengths × 1.0116). Lengths, charges and moments are r²SCAN's. A route is a chain of hops that carries C on without end, at least partly along the named direction, and its migration barrier is its highest point over that defect's lowest form. Each activation energy counts from the lowest state in its own cell, so where the boundary binds the mover it can have a higher one than the crystal and still carry more. An activation energy adds the cost of forming that defect from the lowest state of C in the same cell, with the host's atoms taken from or given to the perfect crystal. C was made to travel only as an interstitial.", "known_errors": "In random cases without a gap, a second search, twice as hard and on another potential, changed the easiest direction's value by 0.03 eV on average (2% of the mean value), and by over 0.1 eV in 4 of 32, and the other direction's by 0.02 eV on average (1% of the mean value), and by over 0.1 eV in 3 of 32. In tests, mostly of metals' grain boundaries, a new search in a cell of about twice the area changed the easiest direction's value by 0.15 eV on average (8% of the mean value), and by over 0.1 eV in 7 of 12, and the other direction's by 0.13 eV on average (6% of the mean value), and by over 0.1 eV in 3 of 11. One ordered boundary or interface at 0 K isn't a real one, which is more disordered and has many routes.", "lab_check": "This sort missed its lab check, of activation energies in metals. Differences between guests in one metal were off by 0.41 eV, or 148% of their measured size. Differences between metals' self-diffusion were off by 0.50 eV, or 54% of their measured size. Most guests' measurements are of the triple product, which includes segregation, and were compared with the route's top over the guest in the perfect crystal. The median of three of our higher-energy boundaries stood for a polycrystal. Each was taken in its easiest direction, though a real polycrystal needs the harder ones too.", "clean_boundary": {"method": "r²SCAN", "crystal": "hcp", "sigma": 13, "disorientation_deg": 27.8, "work_of_separation_J_m2": 5.06, "roomiest_hole_radius_A": 1.99, "roomiest_hole_radius_in_the_bulk_A": 1.89, "repeat_in_coincidence_cells": 1, "found_by": "A search of 13,219 trials on interatomic potentials, ranked by the learned PET-MAD, varied the grains' slide, the boundary's number of atoms and its repeat, at the crystal's composition. r²SCAN relaxed the lowest candidates, and this is the lowest of those that ended soundly, or the simplest that ties with it."}, "in_the_perfect_crystal": [{"defect": "C on a site", "searched": {"PET-MAD": {"starts": 5, "forms": 1}, "r²SCAN": {"forms": 1}}, "forms": [{"form": "A", "C": {"neighbours_A": {"Ru": [1.97, 1.97, 1.98, 1.98, 2.21]}, "next_atom_beyond_those_A": 3.15, "Voronoi_volume_A3": 11.5, "from_the_nearest_Ru_site_A": 1.59, "Bader_charge_e": -0.76}, "over_the_lowest_form_eV": {"r²SCAN": 0.0}}], "lowest_form_over_the_lowest_state_of_C_here_eV": {"r²SCAN": 1.9, "PBEsol": 2.12, "RPBE": 1.84}}, {"defect": "C as an interstitial", "searched": {"PET-MAD": {"starts": 23, "forms": 2, "paths": 15}, "r²SCAN": {"forms": 1, "paths": 1, "further_tops_looked_at": 1}}, "forms": [{"form": "A", "C": {"neighbours_A": {"Ru": [2.0, 2.0, 2.0, 2.0, 2.0, 2.0]}, "next_atom_beyond_those_A": 3.34, "Voronoi_volume_A3": 8.0, "Bader_charge_e": -0.9}, "over_the_lowest_form_eV": {"r²SCAN": 0.0}}], "lowest_form_over_the_lowest_state_of_C_here_eV": {"r²SCAN": 0.0, "PBEsol": 0.0, "RPBE": 0.0}, "main_hops": [{"hop": 1, "between_forms": ["A", "A"], "atoms_that_move_A": [["C", 2.13]], "C_at_the_top": {"neighbours_A": {"Ru": [1.83, 1.83, 1.83]}, "next_atom_beyond_those_A": 2.65, "Voronoi_volume_A3": 9.3, "Bader_charge_e": -0.63}, "top_over_its_two_ends_eV": {"r²SCAN": [1.46, 1.46]}, "top_over_the_lowest_form_eV": {"r²SCAN": 1.46}}], "lowest_route_in_any_direction": {"hops_in_a_repeat": 2, "repeat_A": 4.26, "highest_hop": 1, "migration_barrier_eV": {"r²SCAN": 1.46, "PBEsol": 1.58, "RPBE": 1.39}}}], "at_the_boundary": [{"defect": "C on a site", "searched": {"PET-MAD": {"starts": 29, "forms": 14}, "r²SCAN": {"forms": 1}}, "forms": [{"form": "A", "C": {"height_A": 0.35, "neighbours_A": {"Ru": [1.98, 2.06, 2.12, 2.12, 2.23]}, "next_atom_beyond_those_A": 2.81, "Voronoi_volume_A3": 11.6, "from_the_nearest_Ru_site_A": 1.27, "Bader_charge_e": -0.77}, "over_the_lowest_form_eV": {"r²SCAN": 0.0}}], "lowest_form_over_the_lowest_state_of_C_here_eV": {"r²SCAN": 0.94, "PBEsol": 1.06, "RPBE": 0.92}}, {"defect": "C as an interstitial", "searched": {"PET-MAD": {"starts": 77, "forms": 18, "paths": 202}, "r²SCAN": {"forms": 5, "paths": 9, "further_tops_looked_at": 7}}, "forms": [{"form": "A", "C": {"height_A": 0.72, "neighbours_A": {"Ru": [1.99, 2.02, 2.1, 2.11, 2.13]}, "next_atom_beyond_those_A": 2.49, "Voronoi_volume_A3": 9.7, "Bader_charge_e": -0.79}, "over_the_lowest_form_eV": {"r²SCAN": 0.0}}, {"form": "B", "C": {"height_A": 0.68, "neighbours_A": {"Ru": [1.95, 1.96, 2.01, 2.01, 2.16]}, "next_atom_beyond_those_A": 2.73, "Voronoi_volume_A3": 9.8, "Bader_charge_e": -0.79}, "over_the_lowest_form_eV": {"r²SCAN": 0.23}}, {"form": "C", "C": {"height_A": 1.82, "neighbours_A": {"Ru": [1.91, 1.98, 2.01, 2.05, 2.05]}, "next_atom_beyond_those_A": 2.56, "Voronoi_volume_A3": 9.1, "Bader_charge_e": -0.8}, "over_the_lowest_form_eV": {"r²SCAN": 0.88}}, {"form": "D", "C": {"height_A": 2.07, "neighbours_A": {"Ru": [1.88, 1.94, 1.99, 2.14, 2.14]}, "next_atom_beyond_those_A": 2.73, "Voronoi_volume_A3": 9.6, "Bader_charge_e": -0.78}, "over_the_lowest_form_eV": {"r²SCAN": 1.1}}, {"form": "E", "C": {"height_A": 1.41, "neighbours_A": {"Ru": [1.89, 1.9, 1.97, 2.04, 2.31]}, "next_atom_beyond_those_A": 2.97, "Voronoi_volume_A3": 9.7, "Bader_charge_e": -0.75}, "host_atoms_well_off_their_sites": 1, "over_the_lowest_form_eV": {"r²SCAN": 1.5}}], "lowest_form_over_the_lowest_state_of_C_here_eV": {"r²SCAN": 0.0, "PBEsol": 0.0, "RPBE": 0.0}, "main_hops": [{"hop": 1, "between_forms": ["A", "A"], "atoms_that_move_A": [["C", 1.13]], "C_at_the_top": {"height_A": 0.75, "neighbours_A": {"Ru": [1.95, 2.02, 2.03]}, "next_atom_beyond_those_A": 2.45, "Voronoi_volume_A3": 9.8, "Bader_charge_e": -0.79}, "top_over_its_two_ends_eV": {"r²SCAN": [0.22, 0.22]}, "top_over_the_lowest_form_eV": {"r²SCAN": 0.22}}, {"hop": 2, "between_forms": ["B", "B"], "atoms_that_move_A": [["C", 1.03]], "C_at_the_top": {"height_A": 0.69, "neighbours_A": {"Ru": [1.91, 1.96, 2.0, 2.18, 2.18, 2.19]}, "next_atom_beyond_those_A": 3.13, "Voronoi_volume_A3": 9.1, "Bader_charge_e": -0.86}, "top_over_its_two_ends_eV": {"r²SCAN": [0.08, 0.08]}, "top_over_the_lowest_form_eV": {"r²SCAN": 0.32}}, {"hop": 3, "between_forms": ["A", "B"], "atoms_that_move_A": [["C", 1.85]], "C_at_the_top": {"height_A": 0.04, "neighbours_A": {"Ru": [1.88, 1.91, 1.92]}, "next_atom_beyond_those_A": 2.23, "Voronoi_volume_A3": 10.7, "Bader_charge_e": -0.68}, "top_over_its_two_ends_eV": {"r²SCAN": [0.74, 0.5]}, "top_over_the_lowest_form_eV": {"r²SCAN": 0.74}}, {"hop": 4, "between_forms": ["D", "C"], "atoms_that_move_A": [["C", 1.27]], "C_at_the_top": {"height_A": 1.97, "neighbours_A": {"Ru": [1.86, 1.89, 2.02]}, "next_atom_beyond_those_A": 2.35, "Voronoi_volume_A3": 9.8, "Bader_charge_e": -0.76}, "top_over_its_two_ends_eV": {"r²SCAN": [0.19, 0.4]}, "top_over_the_lowest_form_eV": {"r²SCAN": 1.29}}, {"hop": 5, "between_forms": ["A", "D"], "atoms_that_move_A": [["C", 2.34]], "C_at_the_top": {"height_A": 1.86, "neighbours_A": {"Ru": [1.85, 1.93, 1.95, 2.22, 2.23]}, "next_atom_beyond_those_A": 2.63, "Voronoi_volume_A3": 9.8, "Bader_charge_e": -0.75}, "top_over_its_two_ends_eV": {"r²SCAN": [1.31, 0.21]}, "top_over_the_lowest_form_eV": {"r²SCAN": 1.31}}, {"hop": 6, "between_forms": ["B", "E"], "atoms_that_move_A": [["C", 1.79]], "C_at_the_top": {"height_A": 1.07, "neighbours_A": {"Ru": [1.85, 1.91, 1.94, 2.19, 2.36]}, "next_atom_beyond_those_A": 2.83, "Voronoi_volume_A3": 10.1, "Bader_charge_e": -0.73}, "top_over_its_two_ends_eV": {"r²SCAN": [1.38, 0.11]}, "top_over_the_lowest_form_eV": {"r²SCAN": 1.62}}, {"hop": 7, "between_forms": ["E", "C"], "atoms_that_move_A": [["C", 2.0], ["Ru", 0.83]], "C_at_the_top": {"height_A": 1.64, "neighbours_A": {"Ru": [1.86, 1.88, 1.98]}, "next_atom_beyond_those_A": 2.41, "Voronoi_volume_A3": 9.4, "Bader_charge_e": -0.77}, "top_over_its_two_ends_eV": {"r²SCAN": [0.28, 0.9]}, "top_over_the_lowest_form_eV": {"r²SCAN": 1.79}}], "lowest_route_along_[0001]": {"hops_in_a_repeat": 4, "repeat_A": {"[0001]": 4.26, "[5-720]": 0.0}, "highest_hop": 3, "migration_barrier_eV": {"r²SCAN": 0.74, "PBEsol": 0.89, "RPBE": 0.68}}, "lowest_route_along_[5-720]": {"hops_in_a_repeat": 10, "repeat_A": {"[0001]": 0.0, "[5-720]": 9.75}, "highest_hop": 7, "migration_barrier_eV": {"r²SCAN": 1.79, "PBEsol": 2.01, "RPBE": 1.67}}}], "result": {"in the perfect crystal": {"carried_in_r²SCAN_by": "C as an interstitial", "activation_energy_eV": {"r²SCAN": 1.46, "PBEsol": 1.58, "RPBE": 1.39}}, "along [0001]": {"carried_in_r²SCAN_by": "C as an interstitial", "activation_energy_eV": {"r²SCAN": 0.74, "PBEsol": 0.89, "RPBE": 0.68}}, "along [5-720]": {"carried_in_r²SCAN_by": "C as an interstitial", "activation_energy_eV": {"r²SCAN": 1.79, "PBEsol": 2.01, "RPBE": 1.67}}, "segregation_energy_eV_negative_if_bound": {"r²SCAN": -1.22, "PBEsol": -1.3, "RPBE": -1.06}, "easiest_top_over_the_lowest_state_in_the_perfect_crystal_eV": {"r²SCAN": -0.49, "PBEsol": -0.41, "RPBE": -0.38}, "easiest_direction_less_the_perfect_crystal_eV": {"r²SCAN": -0.72, "PBEsol": -0.69, "RPBE": -0.72}, "agreement": "The methods agree on the sign. In r²SCAN, PBEsol and RPBE the activation energy is lower along the boundary. They span 0.03 eV, or 4% of the largest.", "with_the_segregation_energy_counted": {"about": "That difference plus the segregation energy is the change in the activation energy of the flux of C, while it's dilute and in equilibrium with the perfect crystal. A strongly bound one soon fills its sites, and then gains less.", "easiest_direction_less_the_perfect_crystal_eV": {"r²SCAN": -1.94, "PBEsol": -1.99, "RPBE": -1.78}, "agreement": "The methods agree on the sign. In r²SCAN, PBEsol and RPBE that flux has a lower activation energy along the boundary. They span 0.21 eV, or 11% of the largest."}, "log10_rates": {"about": "The common logarithm of (kT/h) exp(−E/kT), per second, with that activation energy as E. The prefactor is assumed, and entropies and correlation are left out, so it may be off by a few powers of ten.", "at_100_C": {"easiest direction": {"r²SCAN": 2.9, "PBEsol": 0.9, "RPBE": 3.7, "spread": 2.8}, "perfect crystal": {"r²SCAN": -6.8, "PBEsol": -8.4, "RPBE": -5.9, "spread": 2.5}}, "at_400_C": {"easiest direction": {"r²SCAN": 7.6, "PBEsol": 6.5, "RPBE": 8.1, "spread": 1.6}, "perfect crystal": {"r²SCAN": 2.2, "PBEsol": 1.3, "RPBE": 2.7, "spread": 1.4}}}}, "structures": {"of": "C as an interstitial, at the boundary, relaxed in r²SCAN", "cell_A": [[8.5247, 0.0, 0.0], [4.2623, 9.7498, 0.0], [0.0, 0.0, 23.9904]], "boundary_at_z_A": 12.0, "symbols": "Ru Ru Ru Ru Ru Ru Ru Ru Ru Ru Ru Ru Ru Ru Ru Ru Ru Ru Ru Ru Ru Ru Ru Ru Ru Ru Ru Ru Ru Ru Ru Ru Ru Ru Ru Ru Ru Ru Ru Ru Ru Ru Ru Ru Ru Ru Ru Ru Ru Ru Ru Ru Ru Ru Ru Ru Ru Ru Ru Ru Ru Ru Ru Ru Ru Ru Ru Ru Ru Ru Ru Ru Ru Ru Ru Ru Ru Ru Ru Ru Ru Ru Ru Ru Ru Ru Ru Ru Ru Ru Ru Ru Ru Ru Ru Ru Ru Ru Ru Ru Ru Ru Ru Ru Ru Ru Ru Ru Ru Ru Ru Ru Ru Ru Ru Ru Ru Ru Ru Ru Ru Ru Ru Ru Ru Ru Ru Ru Ru Ru Ru Ru Ru Ru Ru Ru Ru Ru Ru Ru Ru Ru Ru Ru C", "lowest_form_A": [[3.2, 2.25, 0.56], [1.07, 8.08, 0.67], [3.2, 9.56, 0.87], [1.07, 5.43, 0.98], [3.2, 6.9, 1.82], [1.07, 2.8, 1.96], [1.07, 7.67, 22.03], [3.2, 2.03, 22.17], [1.07, 0.56, 23.01], [3.2, 4.69, 23.12], [1.07, 3.2, 23.32], [3.2, 7.13, 23.43], [7.46, 2.25, 0.56], [5.33, 8.08, 0.67], [7.46, 9.56, 0.87], [5.33, 5.43, 0.98], [7.46, 6.9, 1.82], [5.33, 2.8, 1.96], [5.33, 7.67, 22.03], [7.46, 2.03, 22.17], [5.33, 0.56, 23.01], [7.46, 4.69, 23.12], [5.33, 3.2, 23.32], [7.46, 7.13, 23.43], [3.2, 4.31, 2.21], [1.07, 0.19, 2.48], [3.2, 1.63, 3.03], [1.07, 7.28, 3.23], [3.2, 8.79, 3.57], [1.07, 4.68, 3.74], [3.2, 6.14, 4.32], [1.07, 2.04, 4.52], [3.2, 3.54, 4.85], [1.07, 9.18, 5.07], [3.2, 0.92, 5.61], [1.07, 6.54, 5.81], [3.2, 8.05, 6.17], [1.07, 3.93, 6.36], [3.2, 5.42, 6.89], [1.07, 1.3, 7.12], [3.2, 2.81, 7.46], [1.07, 8.44, 7.66], [3.2, 0.15, 8.21], [1.07, 5.8, 8.41], [3.2, 7.3, 8.75], [1.06, 3.22, 8.94], [3.2, 4.68, 9.52], [1.08, 0.53, 9.75], [3.17, 2.04, 10.02], [1.07, 7.7, 10.16], [3.19, 9.19, 10.98], [1.08, 5.08, 11.17], [3.18, 6.6, 11.34], [1.01, 2.61, 11.42], [1.06, 7.52, 12.57], [3.17, 1.69, 12.68], [1.08, 0.18, 12.88], [3.18, 4.39, 13.04], [1.06, 2.87, 13.82], [3.2, 6.96, 13.98], [1.05, 5.45, 14.24], [3.2, 9.57, 14.49], [1.06, 8.12, 15.06], [3.2, 2.49, 15.24], [1.07, 0.97, 15.58], [3.2, 5.08, 15.8], [1.06, 3.61, 16.33], [3.2, 7.71, 16.54], [1.06, 6.21, 16.87], [3.2, 0.57, 17.08], [1.06, 8.83, 17.63], [3.2, 3.2, 17.82], [1.06, 1.69, 18.18], [3.2, 5.81, 18.38], [1.06, 4.32, 18.92], [3.2, 8.44, 19.14], [1.06, 6.94, 19.47], [3.2, 1.28, 19.67], [1.06, 9.57, 20.25], [3.2, 3.93, 20.42], [1.07, 2.42, 20.76], [3.2, 6.52, 20.95], [1.06, 5.07, 21.51], [3.2, 9.19, 21.78], [7.46, 4.31, 2.21], [5.33, 0.19, 2.48], [7.46, 1.63, 3.03], [5.33, 7.28, 3.23], [7.46, 8.79, 3.57], [5.33, 4.68, 3.74], [7.46, 6.14, 4.32], [5.33, 2.04, 4.52], [7.46, 3.55, 4.86], [5.33, 9.18, 5.07], [7.46, 0.92, 5.61], [5.33, 6.54, 5.81], [7.46, 8.05, 6.17], [5.33, 3.93, 6.36], [7.46, 5.41, 6.91], [5.33, 1.3, 7.12], [7.46, 2.8, 7.46], [5.33, 8.44, 7.67], [7.47, 0.16, 8.22], [5.34, 5.8, 8.41], [7.46, 7.31, 8.76], [5.35, 3.21, 8.95], [7.46, 4.66, 9.53], [5.33, 0.51, 9.71], [7.49, 2.03, 10.01], [5.33, 7.7, 10.17], [7.46, 9.18, 10.99], [5.31, 5.08, 11.16], [7.49, 6.54, 11.34], [5.35, 2.42, 11.39], [5.33, 7.5, 12.56], [7.5, 1.67, 12.68], [5.33, 0.21, 12.89], [7.46, 4.33, 12.99], [5.34, 2.86, 13.8], [7.46, 6.96, 13.96], [5.33, 5.45, 14.25], [7.46, 9.57, 14.48], [5.33, 8.13, 15.05], [7.46, 2.47, 15.23], [5.32, 0.97, 15.57], [7.46, 5.07, 15.76], [5.32, 3.6, 16.32], [7.46, 7.71, 16.54], [5.33, 6.21, 16.87], [7.46, 0.57, 17.08], [5.33, 8.84, 17.62], [7.46, 3.2, 17.82], [5.33, 1.69, 18.18], [7.46, 5.81, 18.38], [5.33, 4.32, 18.92], [7.46, 8.44, 19.14], [5.33, 6.94, 19.47], [7.46, 1.29, 19.67], [5.33, 9.57, 20.25], [7.46, 3.92, 20.42], [5.33, 2.42, 20.76], [7.46, 6.52, 20.95], [5.33, 5.07, 21.51], [7.46, 9.19, 21.78], [3.76, 3.66, 11.28]], "top_of_the_easiest_route_A": [[3.2, 2.25, 0.56], [1.07, 8.08, 0.67], [3.2, 9.56, 0.87], [1.07, 5.43, 0.98], [3.2, 6.9, 1.82], [1.07, 2.8, 1.96], [1.07, 7.67, 22.03], [3.2, 2.03, 22.17], [1.07, 0.56, 23.01], [3.2, 4.69, 23.12], [1.07, 3.2, 23.32], [3.2, 7.13, 23.43], [7.46, 2.25, 0.56], [5.33, 8.08, 0.67], [7.46, 9.56, 0.87], [5.33, 5.43, 0.98], [7.46, 6.9, 1.82], [5.33, 2.8, 1.96], [5.33, 7.67, 22.03], [7.46, 2.03, 22.17], [5.33, 0.56, 23.01], [7.46, 4.69, 23.12], [5.33, 3.2, 23.32], [7.46, 7.13, 23.43], [3.2, 4.31, 2.21], [1.07, 0.19, 2.48], [3.21, 1.63, 3.03], [1.07, 7.28, 3.23], [3.21, 8.79, 3.57], [1.08, 4.68, 3.74], [3.21, 6.15, 4.31], [1.08, 2.05, 4.52], [3.21, 3.55, 4.85], [1.08, 9.18, 5.07], [3.22, 0.92, 5.61], [1.08, 6.55, 5.8], [3.22, 8.05, 6.16], [1.09, 3.94, 6.36], [3.22, 5.42, 6.9], [1.09, 1.31, 7.11], [3.23, 2.81, 7.45], [1.09, 8.45, 7.65], [3.21, 0.17, 8.22], [1.1, 5.82, 8.4], [3.23, 7.32, 8.74], [1.12, 3.23, 8.94], [3.22, 4.68, 9.48], [1.1, 0.55, 9.75], [3.21, 2.05, 10.02], [1.1, 7.71, 10.16], [3.23, 9.17, 10.98], [1.09, 5.04, 11.14], [3.2, 6.55, 11.32], [1.07, 2.61, 11.43], [1.08, 7.51, 12.57], [3.17, 1.68, 12.68], [1.08, 0.18, 12.88], [3.02, 4.32, 13.2], [1.01, 2.84, 13.85], [3.18, 6.95, 13.98], [0.96, 5.48, 14.27], [3.18, 9.56, 14.5], [1.04, 8.11, 15.06], [3.17, 2.46, 15.25], [1.04, 0.96, 15.6], [3.17, 5.08, 15.79], [1.04, 3.6, 16.33], [3.18, 7.7, 16.54], [1.04, 6.2, 16.88], [3.18, 0.56, 17.09], [1.05, 8.83, 17.63], [3.18, 3.2, 17.83], [1.05, 1.69, 18.18], [3.18, 5.81, 18.39], [1.05, 4.32, 18.93], [3.18, 8.44, 19.14], [1.05, 6.93, 19.48], [3.18, 1.28, 19.68], [1.06, 9.56, 20.26], [3.19, 3.92, 20.42], [1.06, 2.42, 20.76], [3.19, 6.52, 20.96], [1.06, 5.07, 21.52], [3.19, 9.19, 21.78], [7.46, 4.31, 2.21], [5.34, 0.19, 2.47], [7.47, 1.63, 3.03], [5.34, 7.28, 3.23], [7.47, 8.79, 3.57], [5.34, 4.68, 3.74], [7.47, 6.15, 4.31], [5.34, 2.04, 4.52], [7.47, 3.55, 4.85], [5.34, 9.18, 5.07], [7.48, 0.92, 5.6], [5.35, 6.55, 5.8], [7.48, 8.05, 6.16], [5.35, 3.94, 6.36], [7.48, 5.42, 6.9], [5.35, 1.3, 7.12], [7.48, 2.81, 7.45], [5.35, 8.45, 7.66], [7.5, 0.17, 8.21], [5.36, 5.81, 8.39], [7.49, 7.32, 8.75], [5.35, 3.22, 8.95], [7.5, 4.67, 9.48], [5.35, 0.51, 9.7], [7.53, 2.04, 9.98], [5.36, 7.71, 10.17], [7.5, 9.19, 10.99], [5.43, 5.11, 11.0], [7.52, 6.56, 11.33], [5.46, 2.39, 11.38], [5.32, 7.5, 12.56], [7.5, 1.65, 12.68], [5.33, 0.19, 12.89], [7.44, 4.33, 12.99], [5.32, 2.85, 13.81], [7.43, 6.98, 13.96], [5.32, 5.46, 14.27], [7.45, 9.57, 14.49], [5.31, 8.12, 15.05], [7.43, 2.46, 15.25], [5.3, 0.96, 15.59], [7.43, 5.07, 15.77], [5.3, 3.6, 16.33], [7.44, 7.7, 16.54], [5.31, 6.2, 16.87], [7.44, 0.56, 17.09], [5.31, 8.83, 17.63], [7.44, 3.2, 17.83], [5.31, 1.69, 18.18], [7.44, 5.8, 18.38], [5.31, 4.32, 18.92], [7.45, 8.44, 19.14], [5.32, 6.93, 19.47], [7.45, 1.28, 19.68], [5.32, 9.56, 20.25], [7.45, 3.92, 20.42], [5.32, 2.42, 20.76], [7.45, 6.52, 20.96], [5.32, 5.07, 21.52], [7.46, 9.19, 21.78], [4.42, 3.86, 12.04]]}, "run_times": ["search for forms and paths on the learned potential PET-MAD, 12 runs (96 to 145 atoms): 2 to 750 s each on 8 vCPUs (AMD EPYC, Intel Xeon).", "search for forms and paths on the learned potential PET-MAD (145 atoms): 3,715 s on 16 vCPUs (AMD EPYC).", "r²SCAN relaxations of forms, paths and saddles in the DFT code, 23 runs (96 to 145 atoms): 268 to 3,574 s each on 8 vCPUs (AMD EPYC, Intel Xeon).", "r²SCAN single point, with a search for lower electronic states, in the DFT code, 13 runs (144 to 145 atoms): 50 to 73 s each on one H100.", "PBEsol stresses of the perfect crystal, for its lattice, in the DFT code (2 atoms): 13 s on 16 vCPUs (AMD EPYC).", "PBEsol single point, with a search for lower electronic states, in the DFT code, 5 runs (144 to 145 atoms): 23 to 31 s each on one H100.", "RPBE stresses of the perfect crystal, for its lattice, in the DFT code (2 atoms): 13 s on 16 vCPUs (AMD EPYC).", "RPBE single point, with a search for lower electronic states, in the DFT code, 5 runs (144 to 145 atoms): 25 to 29 s each on one H100.", "r²SCAN single point, with a search for lower electronic states, in the DFT code (144 atoms): 60 s on one H200.", "r²SCAN single point, with a search for lower electronic states, in the DFT code, 4 runs (96 to 97 atoms): 676 to 835 s each on 8 vCPUs (AMD EPYC).", "PBEsol single point, with a search for lower electronic states, in the DFT code, 4 runs (96 to 97 atoms): 264 to 1,004 s each on 8 vCPUs (AMD EPYC, Intel Xeon).", "RPBE single point, with a search for lower electronic states, in the DFT code, 4 runs (96 to 97 atoms): 291 to 504 s each on 8 vCPUs (AMD EPYC, Intel Xeon)."]}